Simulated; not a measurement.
{"material": "Pcca BiGaO₃(001) on Fm-3m LaN(100)", "family": "junctions of semiconductors and insulators", "design": {"substrate": "LaN", "film": "BiGaO3", "fit": 1}, "method": "One abrupt interface between two stoichiometric slabs in vacuum, at 0 K, with the film strained to the substrate. Indices are on the axes of each space group's standard setting. Each crystal was relaxed beforehand in r²SCAN+rVV10 in VASP. The learned potential PET-MAD ranked its faces and endings, and with D3 chose the arrangement, and but for magnetic metals and some other magnets set the film's thinning and inner displacements and each slab's far face, which DFT holds as they are. r²SCAN+rVV10 in our DFT code (PAW, 480 eV, dipole correction) relaxed up to 6 Å on each side of the interface, and the same atoms of each slab alone, for up to three pairs of endings. The values are those of the pair with the highest work of separation less the cost of its two cuts, which is the potential's less what the bare slabs gain in DFT. Band edges are those of the unstrained bulk crystals in HSE06, plus any spin–orbit shift from r²SCAN in VASP, lined up by the atoms' potentials in each slab's middle, and followed to the interface along any field there.", "check_against_measurements": {"summary": "The valence offsets were compared with published measurements on 103 pairs, whatever face was measured, and the conduction offsets on 40, many of them derived from measured gaps. They were 0.91 and 0.93 eV off (root mean square). Half of the valence offsets were within 0.38 eV, but 19 missed by over 1 eV, and the worst by 3.9 eV. Sorted afterwards, those with a face that is said to be made neutral by a partly filled plane, or with a warning of a field, did no better than predicting no change, and those with a gap of over 6 eV were about 1.2 eV off. The work and the dipole are unchecked. About a fifth of the library was added after this comparison: most of its magnets, ordered alloys and semimetals, every crystal of over 24 atoms, and those with Pr, Nd or a noble gas.", "properties": {"valence offset": {"bar": "missed, with a mean error in a change of 0.92 eV, against a bar of 0.35 and 1.76 for predicting no change", "least_change_taken_as_resolved": "0.95 eV"}, "conduction offset": {"bar": "missed, with a mean error in a change of 0.70 eV, against a bar of 0.35 and 1.42 for predicting no change", "least_change_taken_as_resolved": "0.95 eV"}}}, "known_limit": "Our DFT code often warns that a k-mesh, which is shifted off Γ, lacks the crystal's symmetry. For 107 bulk crystals with that warning, the HSE06 gaps were within 0.1 eV of VASP's. Its effect on the slabs is untested.", "warnings": ["Nothing tests how far the two crystals would react in time, or whether this interface could be grown. Other faces, endings or oxygen contents can give very different values."], "caution": "Some of these results are doubtful; see the notes after them.", "substrate": {"formula": "LaN", "space_group": "Fm-3m", "lattice_lengths_A": [5.29, 5.29, 5.29], "face": "(100)", "cells_in_the_ending": 1, "outer_planes_before_relaxing": "LaN, LaN at 2.6 Å", "on_the_relaxed_bare_face": "each element's outermost atom lies at a depth of 0.0 Å for La and 0.2 Å for N", "hse06_gap_eV": 0.64, "r2scan_rvv10_gap_without_spin_orbit_coupling_eV": 0.13, "spin_orbit_coupling_included": true, "bare_ionisation_energy_eV": 3.44, "bare_electron_affinity_eV": 2.8}, "film": {"formula": "BiGaO3", "space_group": "Pcca", "lattice_lengths_A": [5.413, 5.143, 9.878], "face": "(001)", "cells_in_the_ending": 1, "outer_planes_before_relaxing": "O, BiGa at 1.2 Å, O₂ at 2.0 Å, O₂ at 3.0 Å (the cut goes through a plane of O₂, and leaves it partly filled, with O)", "on_the_relaxed_bare_face": "each element's outermost atom lies at a depth of 0.0 Å for O, 1.0 Å for Bi and 1.4 Å for Ga", "note": "The lattice lengths are the unstrained crystal's, and the bare levels the strained film's.", "hse06_gap_eV": 2.94, "r2scan_rvv10_gap_without_spin_orbit_coupling_eV": 2.34, "spin_orbit_coupling_included": true, "bare_ionisation_energy_eV": 7.04, "bare_electron_affinity_eV": 4.1}, "fit": "1 cell of BiGaO₃(001) on 2 of LaN(100), with [100] along [001], in 28.0 Å² and 76 atoms; the film is strained by +2.9% and −2.3% in the plane and −0.8% along its normal", "values": {"valence_offset_eV": -1.15, "conduction_offset_eV": 1.14, "work_of_separation_J_per_m2": 1.19, "shortest_distance_across_A": 2.4, "interface_dipole_eV": 2.44, "alignment": "straddling (type I), with the lower conduction edge in LaN and the higher valence edge in LaN"}, "standard_errors": {}, "definitions": {"valence_offset_eV": "The film's valence edge less the substrate's.", "conduction_offset_eV": "The film's conduction edge less the substrate's.", "work_of_separation_J_per_m2": "The energy to part the interface into two relaxed slabs, with the film still strained.", "shortest_distance_across_A": "The shortest distance between an atom of the substrate and one of the film.", "interface_dipole_eV": "How far joining raises the film's levels against the substrate's, from where a common vacuum level puts them."}, "search": ["the learned potential PET-MAD, with D3's dispersion, relaxed 32 placings, and has a work of separation of 1.32 J/m² for this one", "LaN ends, before relaxing and in one cell of its face, in LaN, LaN at 2.6 Å", "BiGaO₃ ends, before relaxing and in one cell of its face, in O, BiGa at 1.2 Å, O₂ at 2.0 Å, O₂ at 3.0 Å (the cut goes through a plane of O₂, and leaves it partly filled, with O)"], "other_endings": [], "bonding": "shortest distance across 2.40 Å (Bi–N, the film's atom first); contacts within 1.17 times their covalent radii and 0.7 Å of both atoms' shortest: Bi–N 3.6 per nm² at 2.40 Å, O–La 10.7 per nm² at 2.45–3.03 Å", "structure": {"cell_A": [[3.741, 3.741, 0.0], [-3.741, 3.741, 0.0], [0.0, 0.0, 56.0]], "symbols": "La N La N La N La N La N La N La N La N La N La N La N La N La N La N La N La N La N La N O Ga Bi O O O O Bi Ga O O Ga Bi O O O O Bi Ga O O Ga Bi O O O O Bi Ga O O Ga Bi O O O O Bi Ga O", "substrate_atoms": 36, "positions_from_the_learned_potential_A": [[0.0, 0.0, 7.08], [-1.88, 5.6, 7.17], [-1.87, 5.61, 9.6], [3.74, 3.74, 9.52], [-3.74, 3.74, 12.2], [-1.87, 5.61, 12.2], [1.87, 1.87, 14.84], [0.0, 0.0, 14.84], [0.0, 0.0, 17.49], [1.87, 1.87, 17.49], [-1.87, 5.61, 20.13], [-3.74, 3.74, 20.13], [0.0, 0.0, 22.78], [-1.87, 5.61, 22.78], [-1.87, 5.6, 25.36], [-3.68, 3.76, 25.41], [3.7, 3.74, 27.97], [1.88, 2.06, 27.93], [0.0, 3.74, 7.08], [1.86, 5.6, 7.17], [-1.87, 1.87, 9.6], [-0.0, 3.74, 9.52], [0.0, 3.74, 12.2], [1.87, 5.61, 12.2], [-1.87, 1.87, 14.84], [0.0, 3.74, 14.84], [0.0, 3.74, 17.49], [-1.87, 1.87, 17.49], [-1.87, 1.87, 20.13], [0.0, 3.74, 20.13], [0.0, 3.74, 22.78], [-1.87, 1.87, 22.78], [-1.86, 1.88, 25.35], [-0.06, 3.76, 25.35], [0.03, 3.76, 27.86], [1.85, 5.28, 27.69], [1.39, 4.11, 48.92], [0.21, 3.94, 47.57], [3.23, 3.85, 47.94], [-0.98, 5.29, 47.28], [-0.13, 2.2, 46.99], [1.73, 4.1, 46.3], [-2.89, 3.44, 45.82], [1.49, 1.73, 45.51], [1.52, 5.59, 45.18], [0.05, 4.97, 44.17], [-0.74, 2.06, 44.1], [-0.34, 3.55, 43.04], [3.4, 3.55, 42.81], [-1.92, 3.98, 42.18], [1.24, 3.13, 42.18], [-0.63, 1.26, 41.19], [-0.06, 5.85, 41.18], [1.53, 1.68, 40.55], [1.53, 5.42, 40.32], [1.12, 3.96, 39.23], [-1.8, 3.14, 39.23], [-0.34, 3.55, 38.14], [3.4, 3.55, 37.91], [-0.77, 5.14, 37.29], [0.09, 1.97, 37.28], [1.96, 3.84, 36.28], [-2.65, 3.27, 36.28], [1.53, 1.69, 35.65], [1.53, 5.42, 35.42], [0.12, 5.13, 34.21], [-0.68, 2.07, 34.42], [-0.16, 3.51, 33.34], [-0.24, 7.21, 32.86], [-1.61, 3.56, 32.21], [1.43, 2.88, 32.7], [-0.57, 0.92, 30.86], [0.14, 5.68, 31.23], [1.77, 1.81, 30.38], [-1.81, 2.25, 30.86], [-1.71, 3.56, 29.58]], "relaxed_positions_A": [[0.0, 0.0, 7.08], [-1.88, 5.6, 7.17], [-1.87, 5.61, 9.6], [3.74, 3.74, 9.52], [-3.74, 3.74, 12.2], [-1.87, 5.61, 12.2], [1.87, 1.87, 14.84], [0.0, 0.0, 14.84], [0.0, 0.0, 17.49], [1.87, 1.87, 17.49], [-1.87, 5.61, 20.13], [-3.74, 3.74, 20.13], [0.0, 0.0, 22.78], [-1.87, 5.61, 22.78], [-1.87, 5.59, 25.42], [-3.61, 3.83, 25.49], [3.71, 3.75, 28.11], [1.9, 2.08, 28.14], [0.0, 3.74, 7.08], [1.86, 5.6, 7.17], [-1.87, 1.87, 9.6], [-0.0, 3.74, 9.52], [0.0, 3.74, 12.2], [1.87, 5.61, 12.2], [-1.87, 1.87, 14.84], [0.0, 3.74, 14.84], [0.0, 3.74, 17.49], [-1.87, 1.87, 17.49], [-1.87, 1.87, 20.13], [0.0, 3.74, 20.13], [0.0, 3.74, 22.78], [-1.87, 1.87, 22.78], [-1.87, 1.88, 25.42], [-0.09, 3.82, 25.44], [0.02, 3.76, 27.98], [1.84, 5.29, 27.76], [1.36, 4.13, 49.05], [0.18, 3.95, 47.69], [3.2, 3.87, 48.07], [-1.01, 5.31, 47.41], [-0.16, 2.22, 47.12], [1.69, 4.12, 46.43], [-2.92, 3.46, 45.94], [1.46, 1.75, 45.63], [1.49, 5.61, 45.31], [0.02, 4.99, 44.3], [-0.77, 2.08, 44.22], [-0.37, 3.57, 43.17], [3.36, 3.57, 42.94], [-1.96, 4.0, 42.31], [1.21, 3.14, 42.3], [-0.66, 1.27, 41.31], [-0.09, 5.87, 41.31], [1.5, 1.7, 40.68], [1.5, 5.44, 40.45], [1.09, 3.98, 39.36], [-1.83, 3.16, 39.35], [-0.37, 3.57, 38.27], [3.37, 3.57, 38.04], [-0.81, 5.16, 37.41], [0.06, 1.99, 37.4], [1.93, 3.86, 36.41], [-2.68, 3.29, 36.4], [1.5, 1.7, 35.77], [1.5, 5.44, 35.55], [0.1, 5.15, 34.33], [-0.71, 2.11, 34.57], [-0.18, 3.52, 33.48], [-0.25, 7.23, 32.98], [-1.6, 3.54, 32.32], [1.44, 2.87, 32.91], [-0.61, 0.88, 30.95], [0.13, 5.68, 31.36], [1.77, 1.79, 30.52], [-1.82, 2.24, 30.98], [-1.71, 3.57, 29.71]], "largest_force_eV_per_A": 0.051}, "notes_on_the_results": {"warnings": ["BiGaO₃'s bare levels, and so the dipole, are those of its partly filled plane, and may be far from a real surface's. So may the line-up, where the crystals hardly bond."]}, "run_times": ["structure search with the learned potential PET-MAD and D3 (76 atoms): 124 s on 16 vCPUs (AMD EPYC).", "r²SCAN+rVV10 potentials and edges of a bulk crystal in our DFT code, 2 runs (2 to 20 atoms): 3 to 7 s each on 16 vCPUs (AMD EPYC).", "HSE06 band edges of a bulk crystal in our DFT code (2 atoms): 4 s on 16 vCPUs (AMD EPYC).", "HSE06 band edges of a bulk crystal in our DFT code (20 atoms): 26 s on 60 vCPUs (AMD EPYC).", "r²SCAN+rVV10 relaxation of a slab in our DFT code, 3 runs (36 to 76 atoms): 77 to 496 s each on 16 vCPUs (Intel Xeon).", "r²SCAN+rVV10 single point of a slab in our DFT code, 3 runs (36 to 76 atoms): 19 to 88 s each on 16 vCPUs (AMD EPYC)."]}